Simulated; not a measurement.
{"material": "amorphous Si₈₄Al₁₆ oxynitride with 19% N", "family": "silicate, aluminate and oxynitride glasses", "design": {"Al": 16, "Mg": 0, "Sr": 0, "La": 0, "Y": 0, "Sc": 0, "Ta": 0, "Ti": 0, "nitrogen": 19}, "nominal_atomic_percent": {"Si": 30.51, "Al": 5.81, "O": 51.58, "N": 12.1}, "method": "One small cell of this glass, which a learned potential quenched from the melt. r²SCAN in the DFT code relaxed the atoms without spin, in a cell whose volume the potential had set, and HSE06 was run on the result. A gap lies between a cell's highest filled and lowest empty levels at Γ, so tail and defect states count. The formation energy is from the elements' crystals and O₂ and N₂ molecules, with no correction. The quench is many orders of magnitude faster than any real melt's, and the glass has no hydrogen or pores, so a deposited film may be denser or lighter. This composition may crystallise, unmix or lose nitrogen when it is really melted.", "check_against_measurements": "None of these values has been checked against measurements.", "atoms_in_the_cell": {"Al": 5, "N": 9, "O": 40, "Si": 23}, "shows_crystalline_order": false, "formation_energy_ev_per_atom": -2.531, "r2scan_gap_ev": 4.54, "hse06_gap_ev": 5.531, "relaxation": {"converged": true, "steps": 6, "energy_change_ev": -0.069, "largest_force_left_ev_per_angstrom": 0.053}, "structure_from_the_learned_potential": {"cubic_cell_side_angstrom": 10.11, "positions_angstrom": {"Al": [[4.992, 3.479, 2.846], [3.854, 8.624, 2.383], [4.748, 5.184, 5.428], [8.887, 8.63, 4.186], [3.668, 3.404, 8.469]], "N": [[3.905, 1.423, 6.116], [5.097, 9.37, 5.988], [1.442, 1.17, 1.764], [5.699, 3.64, 4.671], [5.362, 0.201, 8.748], [7.971, 4.386, 3.176], [9.336, 5.558, 1.094], [3.017, 1.906, 9.476], [3.395, 9.929, 3.654]], "O": [[9.443, 6.656, 3.845], [9.745, 1.006, 6.704], [8.158, 0.18, 8.589], [3.831, 0.052, 1.187], [7.358, 8.373, 4.93], [9.426, 9.802, 3.042], [6.806, 8.243, 7.582], [1.017, 3.561, 0.445], [2.428, 9.312, 6.299], [9.994, 3.528, 6.429], [4.151, 6.289, 9.613], [4.317, 3.961, 6.738], [8.666, 4.914, 8.507], [1.738, 6.309, 4.876], [6.343, 2.422, 2.357], [0.465, 1.78, 4.282], [4.956, 4.787, 1.669], [6.715, 5.977, 0.132], [3.755, 5.143, 4.002], [7.71, 3.579, 0.462], [0.055, 8.435, 5.356], [7.121, 8.577, 0.069], [0.464, 9.144, 8.139], [2.457, 4.612, 8.416], [8.171, 2.353, 4.961], [5.492, 6.655, 5.837], [9.046, 2.073, 2.074], [9.842, 6.12, 6.54], [3.631, 2.434, 2.753], [2.898, 9.34, 8.998], [2.262, 7.173, 7.868], [1.593, 6.195, 0.138], [5.157, 3.896, 9.26], [2.791, 7.317, 2.66], [7.718, 4.698, 6.013], [1.477, 5.066, 2.552], [5.245, 7.863, 1.734], [7.639, 7.12, 2.292], [6.209, 1.91, 6.798], [0.277, 1.395, 9.317]], "Si": [[1.998, 8.765, 7.769], [0.888, 5.057, 1.039], [5.136, 5.137, 0.133], [2.488, 5.98, 3.463], [5.022, 2.693, 5.948], [9.667, 2.148, 5.593], [9.715, 0.41, 8.21], [5.236, 0.596, 7.046], [3.03, 1.002, 2.454], [6.625, 7.476, 1.104], [8.204, 4.994, 10.034], [2.619, 6.083, 8.998], [0.033, 1.123, 2.806], [6.219, 8.089, 6.031], [1.447, 2.004, 0.178], [9.068, 4.778, 6.926], [3.589, 9.979, 5.347], [3.826, 0.395, 9.623], [8.628, 5.865, 2.643], [7.766, 3.027, 2.003], [0.299, 6.873, 5.25], [7.423, 3.772, 4.699], [6.861, 9.353, 8.786]]}}, "structure_relaxed_by_dft": {"cubic_cell_side_angstrom": 10.11, "positions_angstrom": {"Al": [[5.02, 3.436, 2.818], [3.856, 8.614, 2.37], [4.735, 5.181, 5.43], [8.849, 8.651, 4.182], [3.673, 3.414, 8.471]], "N": [[3.883, 1.402, 6.129], [5.082, 9.356, 5.977], [1.445, 1.171, 1.765], [5.691, 3.627, 4.66], [5.366, 0.199, 8.738], [7.937, 4.384, 3.151], [9.332, 5.527, 1.099], [3.048, 1.93, 9.507], [3.37, 9.912, 3.651]], "O": [[9.43, 6.641, 3.854], [9.701, 0.991, 6.703], [8.183, 0.183, 8.643], [3.836, 0.037, 1.188], [7.333, 8.347, 4.912], [9.398, 9.827, 3.054], [6.836, 8.299, 7.561], [1.048, 3.569, 0.432], [2.42, 9.292, 6.301], [9.982, 3.517, 6.442], [4.143, 6.286, 9.666], [4.322, 3.934, 6.735], [8.658, 4.91, 8.493], [1.731, 6.372, 4.862], [6.37, 2.372, 2.343], [0.46, 1.769, 4.301], [4.989, 4.76, 1.671], [6.726, 5.976, 0.146], [3.729, 5.162, 4.016], [7.696, 3.56, 0.436], [0.002, 8.441, 5.358], [7.105, 8.583, 0.074], [0.469, 9.143, 8.143], [2.476, 4.633, 8.405], [8.169, 2.367, 4.948], [5.492, 6.642, 5.865], [9.081, 2.108, 2.074], [9.867, 6.124, 6.554], [3.641, 2.416, 2.756], [2.898, 9.384, 8.994], [2.283, 7.191, 7.889], [1.587, 6.195, 0.143], [5.162, 3.911, 9.247], [2.786, 7.311, 2.619], [7.745, 4.738, 5.969], [1.461, 5.069, 2.561], [5.262, 7.839, 1.76], [7.669, 7.143, 2.294], [6.198, 1.89, 6.788], [0.314, 1.408, 9.291]], "Si": [[2.008, 8.78, 7.783], [0.892, 5.053, 1.042], [5.14, 5.129, 0.141], [2.471, 5.999, 3.455], [5.016, 2.674, 5.937], [9.652, 2.143, 5.598], [9.728, 0.41, 8.216], [5.213, 0.578, 7.034], [3.031, 0.992, 2.46], [6.635, 7.476, 1.113], [8.205, 4.982, 10.031], [2.629, 6.089, 9.018], [0.034, 1.131, 2.813], [6.211, 8.081, 6.033], [1.462, 2.009, 0.181], [9.076, 4.785, 6.913], [3.567, 9.972, 5.344], [3.848, 0.413, 9.627], [8.628, 5.858, 2.651], [7.768, 3.019, 1.981], [0.282, 6.892, 5.246], [7.414, 3.78, 4.688], [6.869, 9.367, 8.795]]}}, "run_times": ["a learned potential's quench at 7 K/ps in LAMMPS, 4 melts to a run, 4 runs (399 to 402 atoms): 3,154 to 3,285 s each on 4 vCPUs (AMD EPYC).", "a learned potential's quench of 6 small cells in LAMMPS (80 atoms): 160 s on 4 vCPUs (AMD EPYC).", "r²SCAN relaxation, 6 runs (77 to 80 atoms): 17 to 71 s each on 16 vCPUs (AMD EPYC, Intel Xeon).", "r²SCAN single point, 6 runs (77 to 80 atoms): 5 to 16 s each on 16 vCPUs (AMD EPYC, Intel Xeon).", "HSE06 single point, 6 runs (77 to 80 atoms): 9 to 18 s each on 16 vCPUs (AMD EPYC, Intel Xeon)."]}